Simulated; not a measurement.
{"formula": "La2GaBi", "space_group": "Cmcm", "property": "plasma frequency and Fermi velocity", "method": {"name": "r²SCAN+rVV10", "program": "The DFT code and BoltzTraP2 26.3.1", "known_error": "In our tests on 28 metals, its plasma frequencies missed the measured ones by 13% in the median and were mostly too high, most of all in the magnets Fe and FeSn, at 1.7 and 2.6 times the measured."}, "notes": ["BoltzTraP2 interpolated the bands from 385 irreducible k-points. The sums over the Fermi surface are at 300 K, without spin–orbit coupling. The plasma frequency is Drude's, unscreened. All electrons are taken to have one mean free path λ, which isn't calculated. Correlations that make electrons heavier are left out."], "structure": {"cell": {"a": 4.704, "b": 24.824, "c": 4.493}, "sites": [["La", "4c", 0, 0.0574, 0.25], ["La", "4c", 0, 0.3205, 0.25], ["Ga", "4c", 0, 0.4664, 0.25], ["Bi", "4c", 0, 0.1879, 0.25]], "relaxed_in": "r²SCAN+rVV10", "starting_structure": "a guess, made by putting other elements into a known structure and scaling its cell"}, "values": {"plasma_frequency_eV": 1.78, "rms_fermi_velocity_1e5_m_per_s": 3.03, "resistivity_times_mean_free_path_1e-16_ohm_m2": 50.7, "lowest_plasma_frequency_eV": 0.78, "highest_plasma_frequency_eV": 2.18, "resistivity_times_mean_free_path_along_best_axis_1e-16_ohm_m2": 33.7, "resistivity_times_mean_free_path_along_worst_axis_1e-16_ohm_m2": 241}, "ground_state": {"method": "r²SCAN+rVV10", "program": "dft", "energy_above_hull_meV_per_atom": 70, "magnetic_order": "none"}, "notes_on_the_results": {"notes": ["The plasma frequency is 2.18 eV along c, 2.04 along a and 0.78 along b, with a root mean square of 1.78. On their own k-mesh, these sums have 0.43 states per eV and atom at the Fermi level.", "The resistivity times λ is 33.7 × 10⁻¹⁶ Ω m² along c, 39.4 along a and 241 along b, with a harmonic mean of 50.7."]}, "run_times": {"this_property": ["r²SCAN+rVV10 single point with band energies, 5 runs (8 atoms, 243 k-points): from 10 s (bands at 65 k-points) to 35 s (bands at 320 k-points) on 16 vCPUs, summing to 91 s.", "BoltzTraP2, band interpolation and Boltzmann transport, 3 runs (8 atoms, 8 bands): from 3 s (65 irreducible k-points) to 3 s (385 irreducible k-points) on 4 vCPUs (AMD EPYC), summing to 9 s.", "Together these used 25 vCPU-minutes."]}}